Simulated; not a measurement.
{"material": "I4₁/amd BaCu₂O₂(001) on C2/c CaAl₄O₇(100)", "family": "junctions of semiconductors and insulators", "design": {"substrate": "CaAl4O7", "film": "BaCu2O2", "fit": 1}, "method": "One abrupt interface between two stoichiometric slabs in vacuum, at 0 K, with the film strained to the substrate. Indices are on the axes of each space group's standard setting. Each crystal was relaxed beforehand in r²SCAN+rVV10 in VASP. The learned potential PET-MAD ranked its faces and endings, and with D3 chose the arrangement, and but for magnetic metals and some other magnets set the film's thinning and inner displacements and each slab's far face, which DFT holds as they are. r²SCAN+rVV10 in our DFT code (PAW, 480 eV, dipole correction) relaxed up to 6 Å on each side of the interface, and the same atoms of each slab alone, for up to three pairs of endings. The values are those of the pair with the highest work of separation less the cost of its two cuts, which is the potential's less what the bare slabs gain in DFT. Band edges are those of the unstrained bulk crystals in HSE06, plus any spin–orbit shift from r²SCAN in VASP, lined up by the atoms' potentials in each slab's middle, and followed to the interface along any field there.", "check_against_measurements": {"summary": "The valence offsets were compared with published measurements on 103 pairs, whatever face was measured, and the conduction offsets on 40, many of them derived from measured gaps. They were 0.91 and 0.93 eV off (root mean square). Half of the valence offsets were within 0.38 eV, but 19 missed by over 1 eV, and the worst by 3.9 eV. Sorted afterwards, those with a face that is said to be made neutral by a partly filled plane, or with a warning of a field, did no better than predicting no change, and those with a gap of over 6 eV were about 1.2 eV off. The work and the dipole are unchecked. About a fifth of the library was added after this comparison: most of its magnets, ordered alloys and semimetals, every crystal of over 24 atoms, and those with Pr, Nd or a noble gas.", "properties": {"valence offset": {"bar": "missed, with a mean error in a change of 0.92 eV, against a bar of 0.35 and 1.76 for predicting no change", "least_change_taken_as_resolved": "0.95 eV"}, "conduction offset": {"bar": "missed, with a mean error in a change of 0.70 eV, against a bar of 0.35 and 1.42 for predicting no change", "least_change_taken_as_resolved": "0.95 eV"}}}, "known_limit": "Our DFT code often warns that a k-mesh, which is shifted off Γ, lacks the crystal's symmetry. For 107 bulk crystals with that warning, the HSE06 gaps were within 0.1 eV of VASP's. Its effect on the slabs is untested.", "warnings": ["Nothing tests how far the two crystals would react in time, or whether this interface could be grown. Other faces, endings or oxygen contents can give very different values."], "caution": "Some of these results are doubtful; see the notes after them.", "substrate": {"formula": "CaAl4O7", "space_group": "C2/c", "lattice_lengths_A": [12.825, 8.862, 5.441], "face": "(100)", "cells_in_the_ending": 1, "outer_planes_before_relaxing": "CaO, Al₂O₄ at 1.4 Å, Al₂ at 2.0 Å, O₂ at 2.4 Å (the cut goes through a plane of Ca₂O₂, and leaves it partly filled, with CaO)", "on_the_relaxed_bare_face": "each element's outermost atom lies at a depth of 0.0 Å for O, 0.4 Å for Ca and 1.1 Å for Al", "hse06_gap_eV": 5.88, "r2scan_rvv10_gap_without_spin_orbit_coupling_eV": 4.73, "spin_orbit_coupling_included": false, "bare_ionisation_energy_eV": 6.99, "bare_electron_affinity_eV": 1.11}, "film": {"formula": "BaCu2O2", "space_group": "I4_1/amd", "lattice_lengths_A": [5.693, 5.693, 10.027], "face": "(001)", "cells_in_the_ending": 1, "outer_planes_before_relaxing": "Cu, BaO₂ at 1.3 Å, Cu₂ at 2.5 Å (the cut goes through a plane of Cu₂, and leaves it partly filled, with Cu)", "on_the_relaxed_bare_face": "each element's outermost atom lies at a depth of 0.0 Å for Cu, 0.0 Å for Ba and 0.0 Å for O", "note": "The lattice lengths are the unstrained crystal's, and the bare levels the strained film's.", "hse06_gap_eV": 2.58, "r2scan_rvv10_gap_without_spin_orbit_coupling_eV": 1.58, "spin_orbit_coupling_included": true, "bare_ionisation_energy_eV": 4.07, "bare_electron_affinity_eV": 1.49}, "fit": "3 cells of BaCu₂O₂(001) on 2 of CaAl₄O₇(100), with [100] along [001], in 96.4 Å² and 264 atoms; the film is strained by +3.8% and −4.4% in the plane and +0.7% along its normal", "values": {"valence_offset_eV": 2.1, "conduction_offset_eV": -1.19, "work_of_separation_J_per_m2": 1.57, "shortest_distance_across_A": 1.84, "interface_dipole_eV": -0.81, "alignment": "straddling (type I), with the lower conduction edge in BaCu₂O₂ and the higher valence edge in BaCu₂O₂"}, "standard_errors": {}, "definitions": {"valence_offset_eV": "The film's valence edge less the substrate's.", "conduction_offset_eV": "The film's conduction edge less the substrate's.", "work_of_separation_J_per_m2": "The energy to part the interface into two relaxed slabs, with the film still strained.", "shortest_distance_across_A": "The shortest distance between an atom of the substrate and one of the film.", "interface_dipole_eV": "How far joining raises the film's levels against the substrate's, from where a common vacuum level puts them."}, "search": ["the learned potential PET-MAD, with D3's dispersion, relaxed 32 placings, and has a work of separation of 1.66 J/m² for this one", "CaAl₄O₇ ends, before relaxing and in one cell of its face, in CaO, Al₂O₄ at 1.4 Å, Al₂ at 2.0 Å, O₂ at 2.4 Å (the cut goes through a plane of Ca₂O₂, and leaves it partly filled, with CaO)", "BaCu₂O₂ ends, before relaxing and in one cell of its face, in Cu, BaO₂ at 1.3 Å, Cu₂ at 2.5 Å (the cut goes through a plane of Cu₂, and leaves it partly filled, with Cu)"], "other_endings": [], "bonding": "shortest distance across 1.84 Å (O–Al, the film's atom first); contacts within 1.17 times their covalent radii and 0.7 Å of both atoms' shortest: O–Al 3.1 per nm² at 1.84–1.92 Å, Cu–O 1.0 per nm² at 1.93 Å, O–Ca 2.1 per nm² at 2.18–2.61 Å, Cu–Al 1.0 per nm² at 2.60 Å, Ba–O 10.4 per nm² at 2.67–3.26 Å, Cu–Ca 3.1 per nm² at 3.04–3.24 Å, Ba–Al 1.0 per nm² at 3.50 Å", "structure": {"cell_A": [[5.441, 0.0, 0.0], [0.0, 17.724, 0.0], [0.0, 0.0, 50.4]], "symbols": "Ca O O O O O Al Al Al Al O O O O Al Al Al Al O O O O Ca Ca O O O O O O Al Al Al Al O O O O Al Al Al Al O O O O Ca Ca O O O O O O Al Al Al Al O O O O Al Al Al Al O O O O Ca O Ca O O O O O Al Al Al Al O O O O Al Al Al Al O O O O Ca Ca O O O O O O Al Al Al Al O O O O Al Al Al Al O O O O Ca Ca O O O O O O Al Al Al Al O O O O Al Al Al Al O O O O Ca O Cu O Ba O Cu Cu O Ba O Cu Cu O Ba O Cu Cu O Ba O Cu Cu O Ba O Cu Cu O Ba O Cu Cu O Ba O Cu Cu O Ba O Cu Cu O Ba O Cu Cu O Ba O Cu Cu O Ba O Cu Cu O Ba O Cu Cu O Ba O Cu Cu O Ba O Cu Cu O Ba O Cu Cu O Ba O Cu Cu O Ba O Cu Cu O Ba O Cu Cu O Ba O Cu Cu O Ba O Cu Cu O Ba O Cu Cu O Ba O Cu Cu O Ba O Cu Cu O Ba O Cu", "substrate_atoms": 144, "positions_from_the_learned_potential_A": [[4.06, 6.54, 7.02], [3.19, 8.64, 6.61], [0.12, 5.06, 7.66], [3.0, 4.48, 7.43], [2.23, 6.87, 8.3], [4.98, 2.26, 7.49], [1.89, 8.49, 7.87], [4.22, 0.77, 7.68], [1.7, 5.21, 8.28], [4.45, 3.76, 8.08], [0.09, 8.49, 8.33], [2.78, 0.88, 8.76], [1.53, 4.71, 9.97], [4.25, 3.86, 9.92], [0.11, 8.08, 10.21], [2.83, 0.8, 10.5], [5.41, 4.89, 10.82], [2.74, 3.84, 10.9], [4.89, 6.55, 10.72], [2.26, 2.24, 11.22], [1.69, 8.39, 10.9], [4.46, 0.39, 10.93], [0.4, 1.71, 12.35], [3.12, 7.16, 12.35], [0.4, 4.14, 12.35], [3.12, 4.72, 12.35], [1.82, 0.47, 13.76], [4.54, 8.4, 13.76], [4.12, 2.26, 13.81], [1.4, 6.6, 13.81], [3.6, 3.91, 13.83], [0.88, 4.95, 13.83], [3.44, 0.77, 14.36], [0.72, 8.1, 14.36], [2.04, 3.93, 14.72], [4.76, 4.94, 14.72], [3.33, 0.5, 16.13], [0.61, 8.36, 16.13], [1.93, 3.66, 16.49], [4.65, 5.2, 16.49], [1.76, 0.52, 17.02], [4.48, 8.34, 17.02], [1.25, 2.17, 17.03], [3.97, 6.69, 17.03], [3.54, 3.96, 17.08], [0.82, 4.9, 17.08], [2.24, 6.14, 18.49], [4.96, 2.73, 18.49], [2.24, 8.57, 18.49], [4.96, 0.29, 18.49], [3.68, 4.95, 19.92], [0.93, 3.98, 20.07], [0.51, 6.73, 20.18], [3.22, 2.2, 19.8], [5.33, 8.35, 20.0], [2.83, 0.53, 19.93], [5.24, 5.21, 20.63], [2.61, 3.66, 20.46], [3.71, 8.29, 20.83], [1.29, 0.45, 20.88], [5.19, 4.91, 22.45], [2.66, 3.75, 22.22], [3.55, 8.02, 22.56], [1.13, 0.7, 22.64], [3.49, 4.73, 23.53], [1.0, 3.72, 22.91], [3.22, 6.46, 23.26], [0.3, 2.18, 23.01], [5.04, 8.57, 23.25], [2.74, 0.42, 23.29], [0.96, 6.71, 23.72], [1.73, 4.49, 24.34], [4.06, 15.4, 7.02], [3.19, 17.5, 6.61], [0.12, 13.93, 7.66], [3.0, 13.34, 7.43], [2.23, 15.73, 8.3], [4.98, 11.12, 7.49], [1.89, 17.35, 7.87], [4.22, 9.63, 7.68], [1.7, 14.07, 8.28], [4.45, 12.62, 8.08], [0.09, 17.35, 8.33], [2.78, 9.74, 8.76], [1.53, 13.57, 9.97], [4.25, 12.73, 9.92], [0.11, 16.94, 10.21], [2.83, 9.66, 10.5], [5.41, 13.76, 10.82], [2.74, 12.71, 10.9], [4.89, 15.41, 10.72], [2.26, 11.1, 11.22], [1.69, 17.25, 10.9], [4.46, 9.25, 10.93], [0.4, 10.57, 12.35], [3.12, 16.02, 12.35], [0.4, 13.0, 12.35], [3.12, 13.58, 12.35], [1.82, 9.33, 13.76], [4.54, 17.26, 13.76], [4.12, 11.13, 13.81], [1.4, 15.46, 13.81], [3.6, 12.77, 13.83], [0.88, 13.82, 13.83], [3.44, 9.63, 14.36], [0.72, 16.96, 14.36], [2.04, 12.79, 14.72], [4.76, 13.8, 14.72], [3.33, 9.37, 16.13], [0.61, 17.22, 16.13], [1.93, 12.53, 16.49], [4.65, 14.06, 16.49], [1.76, 9.38, 17.02], [4.48, 17.2, 17.02], [1.25, 11.03, 17.03], [3.97, 15.56, 17.03], [3.54, 12.83, 17.08], [0.82, 13.76, 17.08], [2.24, 15.0, 18.49], [4.96, 11.59, 18.49], [2.24, 17.43, 18.49], [4.96, 9.15, 18.49], [3.68, 13.72, 19.87], [0.96, 12.8, 19.9], [0.53, 15.53, 19.93], [3.23, 11.0, 20.03], [0.13, 17.2, 19.93], [2.58, 9.42, 19.99], [5.29, 14.03, 20.5], [2.56, 12.54, 20.54], [4.04, 17.36, 20.86], [0.99, 9.44, 20.9], [5.18, 13.81, 22.25], [2.51, 12.75, 22.3], [3.91, 17.03, 22.58], [0.83, 9.7, 22.67], [3.54, 13.92, 23.22], [0.82, 13.0, 23.43], [3.14, 15.57, 22.94], [0.6, 11.21, 23.46], [0.05, 17.21, 23.32], [2.28, 8.94, 23.27], [1.7, 16.14, 24.58], [2.03, 13.77, 24.5], [1.16, 12.08, 43.63], [1.16, 10.28, 43.74], [3.88, 10.07, 43.79], [3.88, 13.31, 43.38], [5.18, 13.27, 42.13], [2.57, 13.27, 42.13], [1.16, 13.35, 40.99], [1.16, 10.24, 41.07], [3.88, 16.15, 40.93], [3.88, 14.65, 39.84], [3.88, 11.72, 39.82], [3.88, 13.19, 38.68], [1.16, 13.19, 38.52], [1.16, 16.14, 38.47], [2.52, 10.24, 37.26], [5.25, 10.24, 37.25], [3.88, 10.24, 36.05], [3.88, 13.19, 35.99], [1.16, 13.19, 35.83], [1.16, 11.71, 34.73], [1.16, 14.67, 34.74], [1.16, 10.24, 33.63], [3.88, 10.24, 33.48], [3.88, 13.19, 33.42], [5.24, 13.19, 32.21], [2.53, 13.19, 32.21], [1.16, 13.19, 31.0], [1.16, 10.24, 30.94], [3.88, 16.14, 30.79], [3.84, 14.65, 29.73], [3.85, 11.75, 29.71], [3.82, 13.21, 28.64], [1.08, 13.37, 28.07], [1.09, 16.22, 28.49], [2.47, 10.22, 27.6], [5.09, 10.28, 27.62], [3.8, 9.71, 26.49], [3.47, 11.08, 24.4], [4.72, 13.31, 24.56], [4.35, 14.76, 25.59], [1.16, 0.26, 43.63], [1.16, 16.18, 43.74], [3.88, 15.97, 43.79], [3.88, 1.49, 43.38], [5.18, 1.45, 42.13], [2.57, 1.45, 42.13], [1.16, 1.53, 40.99], [1.16, 16.15, 41.07], [3.88, 4.33, 40.93], [3.88, 2.83, 39.84], [3.88, 17.63, 39.82], [3.88, 1.38, 38.68], [1.16, 1.37, 38.52], [1.16, 4.33, 38.47], [2.52, 16.14, 37.26], [5.25, 16.14, 37.25], [3.88, 16.14, 36.05], [3.88, 1.37, 35.99], [1.16, 1.37, 35.83], [1.16, 17.62, 34.73], [1.16, 2.85, 34.74], [1.16, 16.14, 33.63], [3.88, 16.14, 33.48], [3.88, 1.37, 33.42], [5.24, 1.37, 32.21], [2.53, 1.37, 32.21], [1.16, 1.38, 31.0], [1.16, 16.14, 30.94], [3.88, 4.33, 30.79], [3.95, 2.81, 29.75], [3.93, 17.61, 29.65], [4.01, 1.39, 28.61], [1.29, 1.51, 28.32], [1.41, 4.42, 27.88], [2.59, 16.29, 27.5], [5.12, 16.34, 27.37], [3.77, 16.43, 26.11], [4.22, 1.25, 25.29], [1.4, 1.12, 25.87], [1.56, 2.81, 25.26], [1.16, 6.17, 43.63], [1.16, 4.37, 43.74], [3.88, 4.16, 43.79], [3.88, 7.4, 43.38], [5.18, 7.36, 42.13], [2.57, 7.36, 42.13], [1.16, 7.44, 40.99], [1.16, 4.34, 41.07], [3.88, 10.24, 40.93], [3.88, 8.74, 39.84], [3.88, 5.82, 39.82], [3.88, 7.28, 38.68], [1.16, 7.28, 38.52], [1.16, 10.23, 38.47], [2.52, 4.33, 37.26], [5.25, 4.33, 37.25], [3.88, 4.33, 36.05], [3.88, 7.28, 35.99], [1.16, 7.28, 35.83], [1.16, 5.8, 34.73], [1.16, 8.76, 34.74], [1.16, 4.33, 33.63], [3.88, 4.33, 33.48], [3.88, 7.28, 33.42], [5.24, 7.28, 32.21], [2.53, 7.28, 32.21], [1.16, 7.28, 31.0], [1.16, 4.33, 30.94], [3.88, 10.24, 30.79], [3.86, 8.76, 29.69], [3.86, 5.83, 29.77], [3.83, 7.25, 28.63], [1.1, 7.0, 28.43], [1.08, 10.86, 28.55], [2.88, 4.32, 26.71], [0.08, 4.38, 26.57], [4.19, 4.45, 25.22], [3.73, 7.26, 25.96], [1.0, 7.31, 25.82], [0.97, 9.16, 26.01]], "relaxed_positions_A": [[4.06, 6.54, 7.02], [3.19, 8.64, 6.61], [0.12, 5.06, 7.66], [3.0, 4.48, 7.43], [2.23, 6.87, 8.3], [4.98, 2.26, 7.49], [1.89, 8.49, 7.87], [4.22, 0.77, 7.68], [1.7, 5.21, 8.28], [4.45, 3.76, 8.08], [0.09, 8.49, 8.33], [2.78, 0.88, 8.76], [1.53, 4.71, 9.97], [4.25, 3.86, 9.92], [0.11, 8.08, 10.21], [2.83, 0.8, 10.5], [5.41, 4.89, 10.82], [2.74, 3.84, 10.9], [4.89, 6.55, 10.72], [2.26, 2.24, 11.22], [1.69, 8.39, 10.9], [4.46, 0.39, 10.93], [0.4, 1.71, 12.35], [3.12, 7.16, 12.35], [0.4, 4.14, 12.35], [3.12, 4.72, 12.35], [1.82, 0.47, 13.76], [4.54, 8.4, 13.76], [4.12, 2.26, 13.81], [1.4, 6.6, 13.81], [3.6, 3.91, 13.83], [0.88, 4.95, 13.83], [3.44, 0.77, 14.36], [0.72, 8.1, 14.36], [2.04, 3.93, 14.72], [4.76, 4.94, 14.72], [3.33, 0.5, 16.13], [0.61, 8.36, 16.13], [1.93, 3.66, 16.49], [4.65, 5.2, 16.49], [1.76, 0.52, 17.02], [4.48, 8.34, 17.02], [1.25, 2.17, 17.03], [3.97, 6.69, 17.03], [3.54, 3.96, 17.08], [0.82, 4.9, 17.08], [2.24, 6.14, 18.49], [4.96, 2.73, 18.49], [2.24, 8.57, 18.49], [4.96, 0.29, 18.49], [3.67, 4.94, 19.9], [0.93, 3.99, 20.04], [0.5, 6.73, 20.14], [3.21, 2.2, 19.79], [5.32, 8.35, 20.0], [2.81, 0.53, 19.94], [5.24, 5.21, 20.62], [2.61, 3.66, 20.45], [3.71, 8.3, 20.84], [1.28, 0.45, 20.89], [5.19, 4.91, 22.43], [2.64, 3.76, 22.21], [3.56, 8.0, 22.58], [1.13, 0.69, 22.66], [3.48, 4.72, 23.54], [0.99, 3.71, 22.91], [3.2, 6.45, 23.28], [0.3, 2.17, 23.04], [5.06, 8.53, 23.25], [2.73, 0.41, 23.3], [0.96, 6.68, 23.77], [1.72, 4.47, 24.34], [4.06, 15.4, 7.02], [3.19, 17.5, 6.61], [0.12, 13.93, 7.66], [3.0, 13.34, 7.43], [2.23, 15.73, 8.3], [4.98, 11.12, 7.49], [1.89, 17.35, 7.87], [4.22, 9.63, 7.68], [1.7, 14.07, 8.28], [4.45, 12.62, 8.08], [0.09, 17.35, 8.33], [2.78, 9.74, 8.76], [1.53, 13.57, 9.97], [4.25, 12.73, 9.92], [0.11, 16.94, 10.21], [2.83, 9.66, 10.5], [5.41, 13.76, 10.82], [2.74, 12.71, 10.9], [4.89, 15.41, 10.72], [2.26, 11.1, 11.22], [1.69, 17.25, 10.9], [4.46, 9.25, 10.93], [0.4, 10.57, 12.35], [3.12, 16.02, 12.35], [0.4, 13.0, 12.35], [3.12, 13.58, 12.35], [1.82, 9.33, 13.76], [4.54, 17.26, 13.76], [4.12, 11.13, 13.81], [1.4, 15.46, 13.81], [3.6, 12.77, 13.83], [0.88, 13.82, 13.83], [3.44, 9.63, 14.36], [0.72, 16.96, 14.36], [2.04, 12.79, 14.72], [4.76, 13.8, 14.72], [3.33, 9.37, 16.13], [0.61, 17.22, 16.13], [1.93, 12.53, 16.49], [4.65, 14.06, 16.49], [1.76, 9.38, 17.02], [4.48, 17.2, 17.02], [1.25, 11.03, 17.03], [3.97, 15.56, 17.03], [3.54, 12.83, 17.08], [0.82, 13.76, 17.08], [2.24, 15.0, 18.49], [4.96, 11.59, 18.49], [2.24, 17.43, 18.49], [4.96, 9.15, 18.49], [3.68, 13.72, 19.84], [0.96, 12.82, 19.85], [0.51, 15.54, 19.9], [3.22, 11.0, 19.99], [0.12, 17.21, 19.94], [2.58, 9.41, 19.99], [5.28, 14.03, 20.48], [2.56, 12.54, 20.52], [4.03, 17.37, 20.86], [0.99, 9.43, 20.9], [5.16, 13.8, 22.21], [2.49, 12.72, 22.27], [3.9, 17.03, 22.59], [0.82, 9.68, 22.68], [3.51, 13.9, 23.19], [0.79, 12.98, 23.41], [3.12, 15.55, 22.91], [0.56, 11.19, 23.45], [0.04, 17.19, 23.32], [2.28, 8.93, 23.27], [1.68, 16.1, 24.59], [2.01, 13.76, 24.47], [1.2, 12.1, 43.67], [1.19, 10.3, 43.78], [3.92, 10.09, 43.83], [3.91, 13.33, 43.42], [5.21, 13.29, 42.17], [2.61, 13.29, 42.17], [1.19, 13.37, 41.03], [1.19, 10.27, 41.11], [3.91, 16.17, 40.97], [3.92, 14.67, 39.88], [3.91, 11.75, 39.86], [3.92, 13.21, 38.72], [1.2, 13.21, 38.56], [1.2, 16.16, 38.51], [2.56, 10.26, 37.29], [5.28, 10.26, 37.29], [3.92, 10.26, 36.08], [3.92, 13.21, 36.03], [1.2, 13.21, 35.87], [1.2, 11.73, 34.77], [1.19, 14.69, 34.77], [1.2, 10.26, 33.67], [3.92, 10.26, 33.51], [3.92, 13.21, 33.46], [5.28, 13.21, 32.25], [2.56, 13.21, 32.24], [1.2, 13.21, 31.03], [1.19, 10.26, 30.98], [3.92, 16.17, 30.82], [3.89, 14.68, 29.76], [3.89, 11.75, 29.73], [3.88, 13.23, 28.66], [1.17, 13.42, 28.23], [1.09, 16.26, 28.51], [2.5, 10.24, 27.61], [5.13, 10.32, 27.64], [3.85, 9.73, 26.53], [3.43, 11.08, 24.45], [4.7, 13.3, 24.52], [4.36, 14.73, 25.59], [1.2, 0.28, 43.67], [1.19, 16.21, 43.78], [3.92, 16.0, 43.83], [3.91, 1.51, 43.42], [5.21, 1.47, 42.17], [2.61, 1.48, 42.17], [1.19, 1.55, 41.03], [1.19, 16.17, 41.11], [3.91, 4.36, 40.97], [3.92, 2.86, 39.88], [3.91, 17.65, 39.86], [3.92, 1.4, 38.72], [1.2, 1.4, 38.56], [1.2, 4.35, 38.51], [2.56, 16.17, 37.29], [5.28, 16.17, 37.29], [3.92, 16.17, 36.08], [3.92, 1.4, 36.03], [1.2, 1.4, 35.87], [1.2, 17.64, 34.77], [1.19, 2.88, 34.77], [1.2, 16.17, 33.67], [3.92, 16.17, 33.51], [3.92, 1.39, 33.46], [5.28, 1.4, 32.25], [2.56, 1.4, 32.24], [1.2, 1.4, 31.03], [1.19, 16.17, 30.98], [3.92, 4.35, 30.82], [3.97, 2.84, 29.76], [3.95, 17.63, 29.68], [4.01, 1.42, 28.62], [1.29, 1.53, 28.37], [1.41, 4.42, 27.88], [2.57, 16.31, 27.49], [5.14, 16.31, 27.37], [3.78, 16.39, 26.12], [4.21, 1.21, 25.37], [1.41, 1.1, 25.9], [1.55, 2.79, 25.28], [1.2, 6.19, 43.67], [1.19, 4.39, 43.78], [3.92, 4.18, 43.83], [3.91, 7.42, 43.42], [5.21, 7.38, 42.17], [2.61, 7.38, 42.17], [1.19, 7.46, 41.03], [1.19, 4.36, 41.11], [3.91, 10.26, 40.97], [3.92, 8.76, 39.88], [3.91, 5.84, 39.86], [3.92, 7.3, 38.72], [1.2, 7.3, 38.56], [1.2, 10.26, 38.51], [2.56, 4.35, 37.29], [5.28, 4.35, 37.29], [3.92, 4.35, 36.08], [3.92, 7.3, 36.03], [1.2, 7.3, 35.87], [1.2, 5.83, 34.77], [1.19, 8.78, 34.77], [1.2, 4.35, 33.67], [3.92, 4.35, 33.51], [3.92, 7.3, 33.46], [5.28, 7.3, 32.25], [2.56, 7.3, 32.24], [1.2, 7.3, 31.03], [1.19, 4.35, 30.98], [3.92, 10.26, 30.82], [3.88, 8.79, 29.72], [3.88, 5.86, 29.81], [3.85, 7.28, 28.67], [1.13, 7.0, 28.48], [1.12, 10.86, 28.57], [2.87, 4.32, 26.7], [0.09, 4.39, 26.57], [4.2, 4.47, 25.22], [3.75, 7.26, 25.99], [1.01, 7.3, 25.85], [0.98, 9.13, 26.1]], "largest_force_eV_per_A": 0.05}, "notes_on_the_results": {"warnings": ["CaAl₄O₇'s bare levels, and so the dipole, are those of its partly filled plane, and may be far from a real surface's. So may the line-up, where the crystals hardly bond.", "BaCu₂O₂'s bare levels, and so the dipole, are those of its partly filled plane, and may be far from a real surface's. So may the line-up, where the crystals hardly bond.", "The joined cell has rearranged, moving an atom of Ba in BaCu₂O₂ by 2.6 Å, and another search could end elsewhere.", "The crystals have begun to react or mix, and the values include that. These atoms have lost at least half of their shortest bonds to their own crystal, and are bonded to the other: 1 Ba of BaCu₂O₂ (from O to O).", "Alone, the slab of BaCu₂O₂ has rearranged, moving an atom of Cu by 1.6 Å. Its bare levels are that slab's, and the work is measured against it."]}, "run_times": ["structure search with the learned potential PET-MAD and D3 (264 atoms): 1,010 s on 16 vCPUs (AMD EPYC).", "r²SCAN+rVV10 potentials and edges of a bulk crystal in our DFT code, 2 runs (10 to 24 atoms): 5 to 6 s each on 16 vCPUs (AMD EPYC).", "HSE06 band edges of a bulk crystal in our DFT code, 2 runs (10 to 24 atoms): 7 to 12 s each on 16 vCPUs (AMD EPYC).", "r²SCAN+rVV10 relaxation of a slab in our DFT code, 3 runs (120 to 264 atoms): 257 to 3,736 s each on 16 vCPUs (Intel Xeon).", "r²SCAN+rVV10 single point of a slab in our DFT code, 3 runs (120 to 264 atoms): 72 to 907 s each on 16 vCPUs (Intel Xeon)."]}